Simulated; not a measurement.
{"reaction": "VCl4 + HCOOH → V(HCOO)Cl3 + HCl", "what": "Protolysis in the gas: the HCOO of HCOOH takes the place of Cl on V, and that leaves with its H.", "abbreviations": {"HCOO": "formate"}, "about": "One reaction of two uncharged molecules in the gas. The first is a precursor for atomic layer or chemical vapour deposition, a fragment of one or the product of its earlier exchanges, and the other a co-reactant, etchant, by-product or radical that it may meet. Such reactions run where doses overlap, and are only analogues of those on a surface. The reaction was listed by rule, so the same pair may react faster in another way, and its molecules may never have been made. Each is taken as a monomer, though some, such as BH3 and many of Al's, dimerise. Formulas show which atoms are joined, and no multiple bonds.", "method": {"program": "PySCF 2.15.1, in Gaussian basis sets with density fitting. Elements beyond Kr have scalar-relativistic core potentials, and lighter ones no relativity.", "search": "The learned potential OrbMol-v2 searched each molecule's shapes, conformers and spins. It sought the path from random guesses with the bonds half made, and by drawing the free molecules together, and followed each saddle down on both sides. Isomers of one complex are taken to interconvert freely.", "structures": "The lowest few forms of each molecule and the lowest path's saddles were relaxed in ωB97X-D3(BJ), in def2-TZVP with def2-SVP on C and H. So were that path's intermediates, and the reactants' complex and the deepest one where the potential binds them by over 34 kJ/mol, in one whole spin. That functional also gave the harmonic vibrations (by finite differences), the dipoles, the Mayer bond orders and the Hirshfeld charges, whose free atoms are spherical, spin-restricted Hartree–Fock ones.", "energies": "Single points on those structures in def2-TZVPD, with no counterpoise correction. ωB97M-V is the main method, and each molecule has the spin that is lowest in it. Open shells are unrestricted, and so is a singlet saddle, pair's complex or molecule with a partly filled d shell, where ωB97X-D3(BJ) finds that lower. Those states were tested for stability only in that functional, from which the others start. The d⁰ molecules of Cr, Ru and Os were tested too, unless a doubt says otherwise, but are taken as open shells only where all four functionals prefer that by 8 kJ/mol or more, since exact exchange favours it. Other singlet molecules are restricted and untested. r²SCAN has no exact exchange, and usually puts barriers too low. Spin–orbit coupling is left out, but for the levels of free O, OH and halogen atoms, which are from separate first-order PBE0 runs in our DFT code.", "CCSD(T)": "On restricted Hartree–Fock orbitals with a frozen core, in def2-TZVPP, plus MP2's change on going to def2-QZVPP. It isn't extrapolated to a complete basis. Transition metals' outer s and p shells, and the d shells of Ga to Br and In to I, are correlated in these valence bases with no counterpoise correction, which overbinds their saddles and complexes (by up to 26 kJ/mol, or 39%, in a few tests in MP2).", "thermal_terms": "Ideal gases at 1 bar, of rigid rotors with unscaled harmonic vibrations, each in one conformer. The entropy of modes under about 100 cm⁻¹ is damped by Grimme's formula. All the methods share these terms.", "rates": "Transition-state theory from the free reactants over each saddle, with Eckart's tunnelling. That is in series with their meeting, as hard spheres 5 Å across, and with the products' parting, by detailed balance with such a meeting (or for a single product, with its falling apart at kT/h). They're forward rates, in the limit of high pressure, with any complex in a steady state. An error of 10 kJ/mol changes one eightfold at 300 °C. The shared entropies' error can be tenfold too, and isn't in the spread."}, "known_errors": ["Against measurements on small molecules, ωB97M-V missed three of our five marks. Its reaction enthalpies are off by 7 kJ/mol on average (8%) in 27 cases with no transition metal, which passed, and by 20 (24%) in 14 with one, which missed. Its 16 rates of abstraction are off threefold on average, which passed. Its 12 other rates are off twentyfold, and their changes between like cases by 106%, which missed. The worst are its only two of transition metals: Ti(NMe2)4 with NH3 is ten million times too slow, for no known reason, and Fe(CO)4 with H2, which changes spin, 20,000 times too fast. Its 20 activation energies are off by 7 kJ/mol (42%), which missed. In that order CCSD(T), which lacks that Ti case, is off by 6%, 16%, elevenfold, eightfold and 21%. Four more cases have no calculated rate. Nearly all the rates are of silanes and germanes, and none is of Mo, W, Ru, Rh or Ir, nor of an exchange between centres, a silylation, an addition to an oxo or a transfer of O.", "In 47 random cases with a rate, most of them small, a separate search from other random starts gave one over ten times higher in 1 (2%), by 300,000 times, and over ten times lower in 2.", "DFT refines only the potential's lowest saddle for a stage, unless that fails. "], "molecules": {"VCl4": {"spin": "doublet", "reacting_bonds": ["V–Cl 2.12 Å, order 1.20"], "charges_e": ["V +0.34"], "dipole_D": 0.0, "symmetry_number": 12}, "HCOOH": {"spin": "singlet", "reacting_bonds": ["H–O 0.97 Å, order 0.95"], "dipole_D": 1.52, "symmetry_number": 1}, "V(HCOO)Cl3": {"spin": "doublet", "reacting_bonds": ["V–O 1.95 Å, order 0.70; summed over that group's 2 donor atoms, 1.20"], "charges_e": ["V +0.39"], "dipole_D": 2.78, "symmetry_number": 1}, "HCl": {"spin": "singlet", "reacting_bonds": ["H–Cl 1.28 Å, order 0.99"], "dipole_D": 1.26, "symmetry_number": 1}}, "reaction_enthalpy_at_298_K_kJ_mol": {"ωB97M-V": 17.4, "PW6B95-D3(BJ)": 21.6, "PBE0-D3(BJ)": 25.3, "r²SCAN-D4": 16.4, "CCSD(T)": 15.3, "range": "10.0 kJ/mol, 52% of their mean size", "signs": "agree"}, "of_which_zero_point_kJ_mol": -11.0, "reaction_entropy_at_298_K_J_mol_K": -13.6, "ωB97M-V_reaction_free_energy_at_1_bar_kJ_mol": {"100 °C": 22.5, "200 °C": 23.6, "300 °C": 24.5, "400 °C": 25.3}, "paths": [{"whole_spin": "doublet", "tries": 192, "path": "The lowest that one search found. A lower one may exist.", "another_search": "Those tries were in two searches, of which the other gave a fall through the same pass as a saddle here, and so only a ceiling on this rate.", "stages": [{"saddle_between": "the reactants' complex and the products' complex, by descents in DFT", "imaginary_mode_cm-1": "111i", "enthalpy_over_the_free_reactants_at_298_K_kJ_mol": {"ωB97M-V": 18.7, "PW6B95-D3(BJ)": 19.1, "PBE0-D3(BJ)": 14.1, "r²SCAN-D4": 8.6, "CCSD(T)": 22.4, "range": "13.8 kJ/mol, 83% of their mean size", "signs": "agree"}, "of_which_zero_point_kJ_mol": -7.7, "entropy_at_298_K_J_mol_K": -155.3, "parting": ["V–Cl 2.66 Å, order 0.42", "H–O 1.49 Å, order 0.20"], "forming": ["V–O 1.83 Å, order 0.69; summed over that group's 2 donor atoms, 0.72", "H–Cl 1.37 Å, order 0.76"], "charge_on_the_first_reactants_atoms_e": -0.03, "spin_on_them": 1.0, "structure_Å": "V 0.00 0.00 0.00; Cl -0.62 -2.04 -0.05; Cl -2.08 0.46 -1.60; Cl 1.65 -0.22 1.37; Cl 1.13 0.51 -1.74; O -0.97 1.09 1.11; C -2.17 1.38 1.52; H -2.20 1.90 2.50; O -3.20 1.14 0.91; H -2.81 0.72 -0.47"}]}], "rates": {"°C": [100, 200, 300, 400], "log10_rate_constant_cm3_per_molecule_and_s": {"ωB97M-V": [-17.2, -16.5, -16.0, -15.6], "PW6B95-D3(BJ)": [-17.2, -16.5, -16.0, -15.6], "PBE0-D3(BJ)": [-16.6, -16.0, -15.6, -15.3], "r²SCAN-D4": [-15.8, -15.4, -15.1, -14.8], "CCSD(T)": [-17.7, -16.9, -16.3, -15.9], "range": [1.9, 1.5, 1.2, 1.1]}, "ωB97M-V_log10_chance_per_collision": [-7.7, -7.1, -6.6, -6.3], "ωB97M-V_limited_at_300_°C_by": "a saddle", "ωB97M-V_tunnelling_factor_at_the_highest_saddle": [1.0, 1.0, 1.0, 1.0]}, "run_times": ["search over shapes, conformers and spins, with the learned potential OrbMol-v2, 4 runs (2 to 8 atoms): 10 to 29 s each on 4 vCPUs (AMD EPYC).", "ωB97X-D3(BJ) relaxations and vibrations, and single points in four functionals, in PySCF, 2 runs (5 to 8 atoms): 1,473 to 4,421 s each on 16 vCPUs (AMD EPYC, Intel Xeon).", "ωB97X-D3(BJ) relaxations and vibrations, and single points in four functionals, in PySCF, 2 runs (2 to 5 atoms): 8 to 63 s each on 4 vCPUs (AMD EPYC).", "search for a reaction's path, with the learned potential OrbMol-v2, 2 runs (10 atoms): 251 to 306 s each on 16 vCPUs (AMD EPYC, Intel Xeon).", "ωB97X-D3(BJ) saddle search and vibrations, and single points in four functionals, in PySCF (10 atoms): 8,723 s on 8 vCPUs (Intel Xeon).", "CCSD(T) in a triple-zeta basis, and MP2 in that and a quadruple-zeta one, in PySCF (10 atoms): 10,020 s on 32 vCPUs (AMD EPYC).", "ωB97X-D3(BJ) single points along a path, in PySCF (10 atoms): 3,867 s on 8 vCPUs (AMD EPYC).", "CCSD(T) in a triple-zeta basis, and MP2 in that and a quadruple-zeta one, in PySCF, 2 runs (5 to 8 atoms): 1,259 to 8,684 s each on 16 vCPUs (AMD EPYC, Intel Xeon).", "CCSD(T) in a triple-zeta basis, and MP2 in that and a quadruple-zeta one, in PySCF, 2 runs (2 to 5 atoms): 4 to 26 s each on 4 vCPUs (AMD EPYC)."]}